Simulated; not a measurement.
{"formula": "RbYPo2", "space_group": "R-3m", "property": "band gap", "method": {"name": "HSE06, without phonons or spin–orbit coupling, but for the values that name the coupling", "program": "dft", "known_error": "We have no test against measurement on compounds of Po or At, and in our tests on 56 of Tl, Pb or Bi, HSE06 without spin–orbit coupling missed the measured gap by 0.5 eV on average, and was usually too wide."}, "notes": ["The change that spin–orbit coupling makes to the gap is from HSE06 made self-consistent with it.", "The gap with the coupling is the one to compare with measurement.", "In our tests on 16 gaps under 4 eV, HSE06 with the coupling was 0.2 eV narrower than measured on average, and it can be 1 eV narrower in an ionic crystal.", "Coordinates of k are in the reciprocal axes of the conventional cell.", "The remaining notes are on the crystal's structure and ground state.", "Nearly all the compounds of Po from which the hull is built are copies of like elements' compounds, so a missing competing phase is likelier than usual."], "structure": {"cell": {"a": 4.586, "c": 25.856}, "sites": [["Rb", "3a", 0, 0, 0], ["Y", "3b", 0, 0, 0.5], ["Po", "6c", 0, 0, 0.2349]], "relaxed_in": "r²SCAN+rVV10", "starting_structure": "a guess, made by putting other elements into another crystal's structure, with its cell estimated from like compounds, by learned potentials and a fit to DFT's volumes"}, "values": {"band_gap_eV": 1.72, "gap_type": "indirect", "valence_top_at": "Γ", "conduction_bottom_at": "zone-boundary point k = (0, 0.5, 1)", "least_direct_gap_eV": 2.34, "least_direct_gap_at": "Γ", "band_gap_with_spin_orbit_eV": 0.85, "least_direct_gap_with_spin_orbit_eV": 1.46}, "ground_state": {"method": "r²SCAN+rVV10", "program": "dft", "energy_above_hull_meV_per_atom": 0, "band_gap_eV": 1.39, "band_gap_with_spin_orbit_eV": 0.6, "magnetic_order": "none"}, "run_times": {"this_property": ["HSE06 single point with band energies (4 atoms, 108 k-points, bands at 2 k-points): 32 s on 16 vCPUs (Intel Xeon).", "HSE06 single point (4 atoms, 32 k-points): 7 s on 16 vCPUs (Intel Xeon).", "HSE06+SOC single point (4 atoms, 32 k-points): 39 s on 16 vCPUs (Intel Xeon).", "Together these used 21 vCPU-minutes."]}}